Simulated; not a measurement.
{"material": "Im-3m Cs(100) on Pm-3m BaZrO₃(100)", "family": "metals on semiconductors and insulators", "design": {"substrate": "BaZrO3", "film": "Cs", "fit": 1}, "method": "One abrupt interface between two stoichiometric slabs in vacuum, at 0 K, with the film strained to the substrate. Indices are on the axes of each space group's standard setting. Each crystal was relaxed beforehand in r²SCAN+rVV10 in VASP. The learned potential PET-MAD ranked its faces and endings, and with D3 chose the arrangement, and but for magnetic metals and some other magnets set the film's thinning and inner displacements and each slab's far face, which DFT holds as they are. r²SCAN+rVV10 in our DFT code (PAW, 480 eV, dipole correction) relaxed up to 6 Å on each side of the interface, and the same atoms of each slab alone, for up to three pairs of endings. The values are those of the pair with the highest work of separation less the cost of its two cuts, which is the potential's less what the bare slabs gain in DFT. Band edges are those of the unstrained bulk crystals in HSE06, plus any spin–orbit shift from r²SCAN in VASP, lined up by the atoms' potentials in each slab's middle, and followed to the interface along any field there.", "check_against_measurements": {"summary": "The barriers were compared with published measurements on 249 pairs, whatever face was measured and with a pair's two barriers related by its measured gap, and were 0.45 eV off for electrons and 0.53 for holes (root mean square), with the largest misses on wide gaps. Their differences between two substrates under one metal beat predicting none, though for electrons only narrowly without the gaps of over 5 eV, but those between two metals on one substrate didn't: they were 0.44 eV off against 0.38, though 70% of those measured at 0.2 eV or more had the right sign. The works were compared with those of 62 pairs, mostly from liquid drops on ceramics or glass and then raised by 28% (the median by which the solid metals' calculated surface energies exceed their liquids' measured surface tensions), and were 0.76 J/m² too high on average, most of all on nitrides, SiC and diamond, and their differences were worse than predicting none (1.04 against 0.54 J/m²). The dipole is unchecked. Where two metals' barriers were calculated to differ by 0.65 eV or more, the measured difference was typically a third of that, so a ranking of metals is the calculation's, and may not hold in real contacts. The 25 electron barriers that were calculated at 0.6 eV or less, with 1.5 eV or more for holes, were 0.5 eV too low on average. About a fifth of the library was added after this comparison: most of its magnets, ordered alloys and semimetals, every crystal of over 24 atoms, and those with Pr, Nd or a noble gas. Eleven electron barriers with those metals, seven of them Cr's, were then 0.77 eV off, or 0.43 without Cr on BN, which was 2.2 eV too low. Three more were stopped unfinished.", "properties": {"electron barrier": {"bar": "missed, with an error in a change of substrate of 0.63 eV, against a bar of 0.40 and 1.31 for predicting no change", "least_change_taken_as_resolved": "0.65 eV"}, "hole barrier": {"bar": "missed, with an error in a change of substrate of 0.80 eV, against a bar of 0.40 and 1.71 for predicting no change", "least_change_taken_as_resolved": "0.8 eV"}}, "failed": {"a barrier's change between two metals on one substrate": "an error of 0.44 eV, against a bar of 0.40 and 0.38 for predicting no change", "work of separation": "an error in a change of 1.04 J/m², against a bar of 0.45 and 0.54 for predicting no change"}}, "known_limit": "Against measurements of liquid metals on crystals with a gap, this method's works of separation did worse than predicting no change. They are those of ideal, clean faces, and can be many times the measured ones, above all on diamond, SiC and nitrides.", "warnings": ["Nothing tests how far the two crystals would react in time, or whether this interface could be grown. Other faces, endings or oxygen contents can give very different values."], "caution": "Some of these results are doubtful; see the notes after them.", "substrate": {"formula": "BaZrO3", "space_group": "Pm-3m", "lattice_lengths_A": [4.195, 4.195, 4.195], "face": "(100)", "cells_in_the_ending": 1, "outer_planes_before_relaxing": "ZrO₂, BaO at 2.1 Å", "on_the_relaxed_bare_face": "each element's outermost atom lies at a depth of 0.0 Å for O, 0.0 Å for Zr and 1.9 Å for Ba", "hse06_gap_eV": 4.68, "r2scan_rvv10_gap_without_spin_orbit_coupling_eV": 3.74, "spin_orbit_coupling_included": true, "bare_ionisation_energy_eV": 6.45, "bare_electron_affinity_eV": 1.77}, "film": {"formula": "Cs", "space_group": "Im-3m", "lattice_lengths_A": [6.161, 6.161, 6.161], "face": "(100)", "cells_in_the_ending": 1, "outer_planes_before_relaxing": "Cs, Cs at 3.1 Å", "note": "The lattice lengths are the unstrained crystal's, and the bare levels the strained film's.", "bare_work_function_eV": 2.09}, "fit": "1 cell of Cs(100) on 2 of BaZrO₃(100), with [010] along [011], in 35.2 Å² and 54 atoms; the film is strained by −3.7% and −3.7% in the plane and +2.9% along its normal", "values": {"electron_barrier_eV": 0.1, "hole_barrier_eV": 4.57, "work_of_separation_J_per_m2": 0.42, "shortest_distance_across_A": 3.23, "interface_dipole_eV": 0.21}, "standard_errors": {"electron_barrier_eV": 0.2, "hole_barrier_eV": 0.2, "interface_dipole_eV": 0.2}, "definitions": {"electron_barrier_eV": "The substrate's conduction edge less the Fermi level.", "hole_barrier_eV": "The Fermi level less the substrate's valence edge.", "work_of_separation_J_per_m2": "The energy to part the interface into two relaxed slabs, with the film still strained.", "shortest_distance_across_A": "The shortest distance between an atom of the substrate and one of the film.", "interface_dipole_eV": "How far joining raises the film's levels against the substrate's, from where a common vacuum level puts them.", "standard_errors": "Rough allowances for tied endings, a field in a slab, charge in r²SCAN's bands or a semimetal's gap on the k-mesh. They aren't statistical, and leave out the method's own error."}, "search": ["the learned potential PET-MAD, with D3's dispersion, relaxed 32 placings of 2 pairs of endings, and has a work of separation of 0.60 J/m² for this one", "BaZrO₃ ends, before relaxing and in one cell of its face, in ZrO₂, BaO at 2.1 Å"], "other_endings": ["in the same DFT with BaZrO₃ ending in BaO, ZrO₂ at 2.1 Å, which ranks 0.17 J/m² behind: electron barrier 0.93 eV, hole barrier 3.75 eV, dipole +1.06 eV and work of separation 0.25 J/m², with a bare ionisation energy of 4.78 eV for BaZrO₃ and Cs–O nearest across (its joined cell's furthest atom, of O, moved 0.20 Å)"], "bonding": "shortest distance across 3.23 Å (Cs–O, the film's atom first); contacts within 1.17 times their covalent radii and 0.7 Å of both atoms' shortest: Cs–O 11.4 per nm² at 3.23 Å, Cs–Zr 11.4 per nm² at 3.89–3.90 Å", "structure": {"cell_A": [[4.195, 4.195, 0.0], [-4.195, 4.195, 0.0], [0.0, 0.0, 44.8]], "symbols": "Ba O Zr O O Ba O Zr O O Ba O Zr O O Ba O Zr O O Ba O Zr O O Ba O Zr O O Ba O Zr O O Ba O Zr O O Ba O Zr O O Ba O Zr O O Cs Cs Cs Cs", "substrate_atoms": 50, "positions_from_the_learned_potential_A": [[-4.19, 4.2, 7.16], [2.09, 2.09, 7.01], [-2.1, 6.29, 9.05], [-0.0, 2.09, 9.07], [-2.1, 4.19, 9.07], [0.0, 8.39, 11.22], [-2.1, 6.29, 11.2], [2.1, 2.1, 13.29], [0.0, 2.1, 13.29], [-2.1, 4.19, 13.29], [0.0, 0.0, 15.39], [2.1, 2.1, 15.39], [2.1, 2.1, 17.48], [0.0, 2.1, 17.48], [-2.1, 4.19, 17.48], [0.0, 0.0, 19.58], [2.1, 2.1, 19.58], [2.1, 2.1, 21.62], [0.0, 2.09, 21.72], [-2.09, 4.19, 21.72], [0.0, 8.39, 23.76], [-2.09, 6.29, 23.8], [2.1, 2.1, 25.75], [0.0, 2.07, 25.91], [-2.12, 4.2, 25.92], [0.01, 4.2, 7.16], [2.09, 6.29, 7.01], [-2.1, 2.1, 9.05], [-0.0, 6.29, 9.07], [2.1, 4.19, 9.07], [0.0, 4.19, 11.22], [2.1, 6.29, 11.2], [2.1, 6.29, 13.29], [0.0, 6.29, 13.29], [2.1, 4.19, 13.29], [0.0, 4.19, 15.39], [2.1, 6.29, 15.39], [2.1, 6.29, 17.48], [0.0, 6.29, 17.48], [2.1, 4.19, 17.48], [0.0, 4.19, 19.58], [2.1, 6.29, 19.58], [2.1, 6.29, 21.62], [0.0, 6.29, 21.72], [2.1, 4.19, 21.72], [0.0, 4.19, 23.79], [-2.1, 2.1, 23.8], [-2.1, 2.1, 25.75], [0.0, 6.33, 25.91], [2.13, 4.2, 25.92], [-0.01, 4.22, 37.79], [-0.01, 0.02, 34.63], [-0.01, 4.2, 31.5], [-4.18, 4.2, 28.29]], "relaxed_positions_A": [[-4.19, 4.2, 7.16], [2.09, 2.09, 7.01], [-2.1, 6.29, 9.05], [-0.0, 2.09, 9.07], [-2.1, 4.19, 9.07], [0.0, 8.39, 11.22], [-2.1, 6.29, 11.2], [2.1, 2.1, 13.29], [0.0, 2.1, 13.29], [-2.1, 4.19, 13.29], [0.0, 0.0, 15.39], [2.1, 2.1, 15.39], [2.1, 2.1, 17.48], [0.0, 2.1, 17.48], [-2.1, 4.19, 17.48], [0.0, 0.0, 19.58], [2.1, 2.1, 19.58], [2.1, 2.1, 21.65], [0.0, 2.1, 21.68], [-2.09, 4.19, 21.68], [0.0, 8.39, 23.82], [-2.1, 6.29, 23.79], [2.1, 2.1, 25.77], [0.0, 2.07, 25.82], [-2.12, 4.2, 25.82], [0.01, 4.2, 7.16], [2.09, 6.29, 7.01], [-2.1, 2.1, 9.05], [-0.0, 6.29, 9.07], [2.1, 4.19, 9.07], [0.0, 4.19, 11.22], [2.1, 6.29, 11.2], [2.1, 6.29, 13.29], [0.0, 6.29, 13.29], [2.1, 4.19, 13.29], [0.0, 4.19, 15.39], [2.1, 6.29, 15.39], [2.1, 6.29, 17.48], [0.0, 6.29, 17.48], [2.1, 4.19, 17.48], [0.0, 4.19, 19.58], [2.1, 6.29, 19.58], [2.1, 6.29, 21.65], [0.0, 6.29, 21.68], [2.09, 4.19, 21.68], [0.0, 4.2, 23.85], [-2.1, 2.1, 23.79], [-2.1, 2.1, 25.77], [0.0, 6.32, 25.82], [2.12, 4.2, 25.82], [-0.01, 4.21, 37.96], [-0.01, 0.01, 34.79], [-0.01, 4.2, 31.33], [-4.2, 4.2, 28.3]], "largest_force_eV_per_A": 0.034}, "notes_on_the_results": {"warnings": ["The Fermi level has reached r²SCAN's own conduction band, whose carriers hold it back, so the barriers are less sure. The edges are read just behind the relaxed atoms."]}, "run_times": ["structure search with the learned potential PET-MAD and D3 (54 atoms): 150 s on 16 vCPUs (AMD EPYC).", "r²SCAN+rVV10 potentials and edges of a bulk crystal in our DFT code (5 atoms): 5 s on 16 vCPUs (AMD EPYC).", "HSE06 band edges of a bulk crystal in our DFT code (5 atoms): 5 s on 16 vCPUs (AMD EPYC).", "r²SCAN+rVV10 relaxation of a slab in our DFT code, 3 runs (4 to 54 atoms): 18 to 1,404 s each on 16 vCPUs (AMD EPYC, Intel Xeon).", "r²SCAN+rVV10 single point of a slab in our DFT code, 3 runs (4 to 54 atoms): 16 to 1,506 s each on 16 vCPUs (AMD EPYC, Intel Xeon).", "r²SCAN+rVV10 relaxation of a slab in our DFT code, 2 runs (50 atoms): 33 to 88 s each on 16 vCPUs (Intel Xeon).", "r²SCAN+rVV10 single point of a slab in our DFT code, 2 runs (50 atoms): 53 to 57 s each on 16 vCPUs (AMD EPYC, Intel Xeon)."]}